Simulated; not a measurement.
{"title": "Diffusion of Sb through ordered TiTaN₂, as an interstitial", "series": ["Guests in ordered TiTaN₂, between the sites", "Sb in conducting nitrides, between the sites"], "method": "Plane-wave PAW DFT in our DFT code, in a neutral periodic cell of the ideal crystal, of fixed size, at 0 K, with no zero-point energy or spin–orbit coupling. The learned potential PET-OMat-S 1.0 proposed starting structures, and gives none of the values. r²SCAN relaxed them with quicker settings: a 2×2×2 k-mesh, a smearing of 0.2 eV, coarser grids, larger cores for a host's late metals, and plane waves that fade out around 390 eV. r²SCAN's energies are single points at those structures, on a 6×6×6 mesh (interpolated from a coarser one) with that cutoff at 510 eV and a search for lower electronic and magnetic states, and are extrapolated from a smearing of 0.1 eV to none. PBEsol, RPBE and optB86b-vdW gave single points on the coarse mesh, with spin only where r²SCAN has moments and with those structures stretched to each one's own lattice, and take r²SCAN's correction for the mesh. Tantalum has 13 valence electrons.", "search": "The potential found 34 forms and tried 138 paths between them. r²SCAN then made 30 relaxations, screened the saddles that could matter by single points, and made 25 climbing-image elastic bands, from bent starts. No saddle's vibrations were calculated. The search lets the guest push out a host atom that stays near, but adds no other defect to the ideal crystal. This is diffusion through the perfect lattice, while in a real film grain boundaries are often much faster.", "definitions": "The migration barrier is the highest saddle of the lowest path found on which the guest can travel without end, over the defect's lowest form. The highest saddle over the guest's own element is the solution energy plus the barrier. The guest comes from rhombohedral Sb. A relaxation volume is by how much the defect would swell the crystal at a fixed shape (which the bulk modulus also assumes), and directions are on the conventional cell's three axes.", "known_errors": "Interstitials' barriers in compounds haven't been checked against measurements. In tests, a final mesh 1.6 times as dense moved 9 barriers by 0.01 eV on average (0.4% of their size, and 0.03 eV at most), and 21 vacancies' formation energies by 0.03 eV on average (1.4% of their size, and 0.13 eV at most). Cells of twice the size moved 14 barriers by 0.09 eV on average (3.0% of their size, and 0.39 eV at most), and 12 vacancies' formation energies by 0.07 eV on average (2.3% of their size, and 0.29 eV at most). VASP in our DFT code's place moved 7 barriers by 0.01 eV on average (0.3% of their size, and 0.02 eV at most), and 4 vacancies' formation energies by 0.01 eV on average (0.3% of their size, and 0.02 eV at most). The search can miss a lower path or form. Of 53 routes that a test searched again, twice as hard and with other potentials, 4 ended with a saddle or a resting form over 0.1 eV lower, and 2 with one that much higher, by up to 23% of the barrier. ", "host": {"name": "ordered TiTaN₂", "structure": "rock salt with its two metals in the γ-LiFeO₂ order, as a model of the random alloy", "space_group": "I4_1/amd (141)", "r²SCAN lattice constants, Å": [4.319, 4.319, 8.647], "r²SCAN bulk modulus, GPa": 322, "supercell": "128 sites, at least 12.22 Å from their images", "formation energy, eV per atom": {"r²SCAN": -1.5, "PBEsol": -1.53, "RPBE": -1.12, "optB86b-vdW": -1.53}, "r²SCAN mean Bader charges, e": {"Ti": 1.74, "Ta": 2.06, "N": -1.9}}, "values": {"migration barrier, eV": {"r²SCAN": 2.06, "PBEsol": 2.37, "RPBE": 2.04, "optB86b-vdW": 2.27}, "solution energy, eV": {"r²SCAN": 12.35, "PBEsol": 12.88, "RPBE": 11.92, "optB86b-vdW": 12.51}, "highest saddle over the guest's own element, eV": {"r²SCAN": 14.41, "PBEsol": 15.25, "RPBE": 13.96, "optB86b-vdW": 14.78}, "directions": "That barrier is for travel along [1 0 0] or any equivalent.", "migration barrier in all three dimensions, eV": {"r²SCAN": 2.15, "PBEsol": 2.37, "RPBE": 2.11, "optB86b-vdW": 2.28}, "with the guest never resting on a host atom's site": {"lowest such form over the lowest of all, eV": {"r²SCAN": 1.38, "PBEsol": 1.65, "RPBE": 1.51, "optB86b-vdW": 1.59}, "migration barrier from that form, eV": {"r²SCAN": 1.98, "PBEsol": 1.47, "RPBE": 1.51, "optB86b-vdW": 1.55}}, "agreement": "r²SCAN, PBEsol, RPBE and optB86b-vdW put the migration barrier from 2.04 to 2.37 eV, a spread of 16% of r²SCAN's value."}, "rates": {"about": "Each is log₁₀ of a rate in s⁻¹, as ν exp(−E/kT) with that functional's energy. ν is 3.5 THz, the frequency in a sine-shaped well of the limiting hop's r²SCAN height, length and mass. That leaves out the entropy and the number of equivalent hops, which can add two or more decades, and an error of 0.1 eV is 0.75 decades at 400 °C.", "one interstitial's passages over the highest saddle": {"100 °C": {"r²SCAN": -15.3, "PBEsol": -19.5, "RPBE": -14.9, "optB86b-vdW": -18.1}, "400 °C": {"r²SCAN": -2.9, "PBEsol": -5.2, "RPBE": -2.7, "optB86b-vdW": -4.4}, "800 °C": {"r²SCAN": 2.9, "PBEsol": 1.4, "RPBE": 3.0, "optB86b-vdW": 1.9}}}, "the lowest form, in r²SCAN": {"form": "The guest is on a site of N, 0.42 Å from its centre. Empty or shared site: Ti (1.7 Å from the guest). An atom of Ti (2.5 Å from the guest) lies off the sites, 1.91 Å from an atom of N. An atom of N (2.7 Å from the guest) lies off the sites, 1.91 Å from an atom of Ti.", "guest's nearest atoms' distances, Å": {"Ti": [2.45, 2.49, 2.56], "Ta": [2.53, 2.58, 2.67], "N": [2.74, 2.95, 3.0, 3.02, 3.03, 3.04, 3.1, 3.15]}, "guest's Bader charge, e": -0.92, "guest's Bader volume, Å³": 20.1, "guest's moment, μB": 0.0, "relaxation volume, Å³": 34.8, "atoms around the guest (x y z from it, Å)": "Ti -0.55 0.56 -2.32; Ti 2.42 0.22 0.53; Ta -0.04 -2.46 0.59; Ti -2.52 -0.07 0.46; Ta -0.19 2.51 0.57; Ta -0.17 0.08 2.66; N 0.70 -0.87 -2.50; N 2.50 0.11 -1.56; N -0.28 -2.56 -1.54; N -0.17 2.43 -1.78; N 2.11 -2.13 0.47; N -2.44 0.11 -1.81; N 2.03 2.30 0.44; N -2.22 -2.18 0.48; N -2.31 2.20 0.46; N 2.06 0.06 2.58; Ta 2.03 -2.06 -1.71; N -0.10 -2.06 2.68; Ta 2.05 2.15 -1.75; N -2.30 0.07 2.58; N -0.09 2.21 2.67"}, "the highest saddle, in r²SCAN": {"on a hop in which": "the guest moves 1.43 Å, an atom of N moves 1.35 Å and an atom of Ti moves 1.07 Å", "guest's nearest atoms' distances, Å": {"N": [2.26, 2.32, 2.47], "Ti": [2.33, 2.52], "Ta": [2.59, 2.75, 2.85, 2.87, 2.94]}, "guest's Bader charge, e": -0.21, "guest's Bader volume, Å³": 17.2, "guest's moment, μB": 0.0, "relaxation volume, Å³": 36.2, "atoms around the guest (x y z from it, Å)": "N -0.82 -1.91 0.89; N -0.29 0.89 -2.12; Ti -1.11 1.65 1.22; N 2.27 0.84 0.47; Ti -0.30 -1.43 -2.05; Ta 2.13 -1.37 0.51; Ta 1.92 0.93 -1.74; Ta -2.59 -1.11 0.42; Ta -0.29 -1.10 2.64; Ta -2.33 0.86 -1.57; N 1.94 -1.32 -1.79; N -2.86 1.02 0.53; N -0.38 1.01 2.93; Ti 1.72 0.89 2.45; Ti -0.33 2.87 -1.53; N -2.47 -1.30 -1.78; Ta 1.66 2.83 0.43; N -0.42 3.35 0.52; N 1.86 -1.27 2.66"}, "path": {"about": "Energies here are r²SCAN's with the quicker settings, over form A, which is the lowest with the final ones. These hops can be repeated without end, and each round advances the guest by 2.16 Å along [1 0 0] on average.", "forms": {"A": {"energy, eV": 0.0, "form": "The guest is on a site of N, 0.42 Å from its centre. Empty or shared site: Ti (1.7 Å from the guest). An atom of Ti (2.5 Å from the guest) lies off the sites, 1.91 Å from an atom of N. An atom of N (2.7 Å from the guest) lies off the sites, 1.91 Å from an atom of Ti."}, "B": {"energy, eV": 0.33, "form": "The guest is on a site of N, 0.24 Å from its centre. Empty or shared site: N (2.8 Å from the guest). An atom of N (2.9 Å from the guest) lies off the sites, 1.37 Å from an atom of N. An atom of N (3.0 Å from the guest) lies off the sites, 1.37 Å from an atom of N."}, "C": {"energy, eV": 0.54, "form": "The guest is on a site of N, 0.41 Å from its centre. Empty or shared sites: Ti (1.8 Å from the guest), N (2.6 Å from the guest). An atom of Ti (2.4 Å from the guest) lies off the sites, 1.93 Å from an atom of N. An atom of N (2.7 Å from the guest) lies off the sites, 1.93 Å from an atom of Ti. An atom of N (2.8 Å from the guest) lies off the sites, 1.93 Å from an atom of Ti."}, "D": {"energy, eV": 0.22, "form": "The guest is on a site of N, 0.36 Å from its centre. Empty or shared site: Ti (1.9 Å from the guest). An atom of Ti (2.5 Å from the guest) lies off the sites, 1.91 Å from an atom of N. An atom of N (2.8 Å from the guest) lies off the sites, 1.91 Å from an atom of Ti."}, "E": {"energy, eV": 0.31, "form": "The guest is on a site of N, 0.26 Å from its centre. Empty or shared site: N (2.8 Å from the guest). An atom of N (2.8 Å from the guest) lies off the sites, 1.36 Å from an atom of N. An atom of N (2.8 Å from the guest) lies off the sites, 1.36 Å from an atom of N."}, "F": {"energy, eV": 1.01, "form": "The guest is on a site of N, 0.11 Å from its centre. Empty or shared site: N (3.1 Å from the guest). An atom of N (2.0 Å from the guest) lies off the sites, 1.95 Å from an atom of Ti. An atom of N (4.1 Å from the guest) lies off the sites, 1.82 Å from an atom of Ti."}, "G": {"energy, eV": 1.53, "form": "The guest is on a site of N, 0.41 Å from its centre. An atom of N (2.0 Å from the guest) lies off the sites, 1.97 Å from an atom of Ti."}, "H": {"energy, eV": 1.08, "form": "The guest is on a site of N, 0.12 Å from its centre. Empty or shared site: N (3.1 Å from the guest). An atom of N (2.0 Å from the guest) lies off the sites, 1.93 Å from an atom of Ti. An atom of N (4.1 Å from the guest) lies off the sites, 1.83 Å from an atom of Ti."}, "I": {"energy, eV": 1.31, "form": "The guest is on a site of N, 0.4 Å from its centre. An atom of N (2.0 Å from the guest) lies off the sites, 1.95 Å from an atom of Ti."}, "J": {"energy, eV": 1.45, "form": "The guest lies off the sites, 0.87 Å from the nearest. Empty or shared site: Ti (0.9 Å from the guest). An atom of Ti (2.3 Å from the guest) lies off the sites, 1.95 Å from an atom of N."}, "K": {"energy, eV": 1.3, "form": "The guest is on a site of N, 0.41 Å from its centre. An atom of N (2.0 Å from the guest) lies off the sites, 1.95 Å from an atom of Ti."}}, "hops": [{"from": "A", "to": "B", "in which": "an atom of N moves 1.11 Å", "top, eV": 0.82}, {"from": "B", "to": "A", "in which": "an atom of N moves 1.11 Å", "top, eV": 0.82}, {"from": "A", "to": "C", "in which": "an atom of N moves 0.99 Å", "top, eV": 0.78}, {"from": "C", "to": "D", "in which": "an atom of N moves 0.92 Å", "top, eV": 0.72}, {"from": "D", "to": "E", "in which": "an atom of N moves 1.03 Å", "top, eV": 1.07}, {"from": "E", "to": "F", "in which": "an atom of N moves 1.32 Å and an atom of N moves 1.15 Å", "top, eV": 1.54}, {"from": "F", "to": "G", "in which": "an atom of N moves 1.03 Å", "top, eV": 2.0}, {"from": "G", "to": "H", "in which": "an atom of N moves 1.21 Å", "top, eV": 1.95}, {"from": "H", "to": "I", "in which": "an atom of N moves 0.95 Å", "top, eV": 1.83}, {"from": "I", "to": "J", "in which": "an atom of N moves 1.4 Å and the guest moves 1.32 Å", "top, eV": 2.1}, {"from": "J", "to": "K", "in which": "the guest moves 1.43 Å, an atom of N moves 1.35 Å and an atom of Ti moves 1.07 Å", "top, eV": 2.15}, {"from": "K", "to": "I", "in which": "an atom of Ti moves 0.36 Å", "top, eV": 1.45}, {"from": "I", "to": "H", "in which": "an atom of N moves 0.95 Å", "top, eV": 1.83}, {"from": "H", "to": "G", "in which": "an atom of N moves 1.21 Å", "top, eV": 1.95}, {"from": "G", "to": "F", "in which": "an atom of N moves 1.03 Å", "top, eV": 2.0}, {"from": "F", "to": "E", "in which": "an atom of N moves 1.32 Å and an atom of N moves 1.15 Å", "top, eV": 1.54}, {"from": "E", "to": "D", "in which": "an atom of N moves 1.03 Å", "top, eV": 1.07}, {"from": "D", "to": "C", "in which": "an atom of N moves 0.92 Å", "top, eV": 0.72}, {"from": "C", "to": "A", "in which": "an atom of N moves 0.99 Å", "top, eV": 0.78}]}, "run_times": ["r²SCAN relaxation of the perfect supercell, in our DFT code (128 atoms): 82 s on 16 vCPUs (AMD EPYC).", "r²SCAN single points at the full cutoff, on the fine mesh with a search for lower electronic states, and on the coarse mesh, in our DFT code (128 atoms): 733 s on 32 vCPUs (AMD EPYC).", "single points in PBEsol, RPBE, optB86b-vdW, in our DFT code (128 atoms): 118 s on 8 vCPUs (AMD EPYC).", "relaxations of a reference crystal or molecule in each functional, in our DFT code, 10 runs (1 to 8 atoms): 5 to 110 s each on 8 vCPUs (AMD EPYC).", "a search for forms and paths with the learned potential PET-OMat-S 1.0, which only proposes structures (129 atoms): 3,446 s on 8 vCPUs (AMD EPYC).", "a stretch of the search for the lowest path, which is many r²SCAN relaxations and elastic bands, in our DFT code (129 atoms): 650 s on one H100.", "r²SCAN single points at the full cutoff, on the fine mesh with a search for lower electronic states, and on the coarse mesh, in our DFT code, 8 runs (129 atoms): 44 to 59 s each on one H100.", "single points in PBEsol, RPBE, optB86b-vdW, in our DFT code (129 atoms): 44 s on one H100."]}